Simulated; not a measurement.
{"property": "local vibrational modes of a defect", "host": "wurtzite AlN", "formula": "AlN", "defect": "Zr on a site of Al paired with an interstitial H", "symbol": "Zr_Al–H_i", "charge": "0", "space_group_of_the_host": "P6_3mc", "series": ["Local modes of an interstitial H paired with another defect, in wurtzite AlN", "Local modes of Zr_Al–H_i in wurtzite AlN, by charge", "Local modes of Zr_Al–H_i(0) across hosts"], "method": "Every value is calculated by DFT, and not measured, in the plane-wave PAW program VASP 6.6.1, and is in the meta-GGA r²SCAN unless it's under another method's name. The cell has 72 sites, on the lattice of r²SCAN in our DFT code, with one mean-value k-point, a cutoff of 500 eV and the PAW files Al, H_GW, N_GW_new and Zr_sv_GW. Each run began with a rough one in PBEsol. The form and spin that it starts from were the lowest at this charge in HSE06, in a search of many sites, shapes and spins in our DFT code, on an earlier build, in which this charge is stable for some Fermi levels. That leaves out states whose carrier spreads into the host's bands. Such a search misses a lower form in about 4% of cases. r²SCAN relaxed that start, and moved the light atom (H#1) by ±0.02 Å along three axes. The other force constants began as the perfect supercell's in r²SCAN, with guessed springs for new bonds. Those that a local mode needs were then calculated, by further moves along it, until at least 95% of it lay along calculated moves. That analysis is by our own code. To compare methods, the screened hybrid HSE06 and the GGAs PBEsol and RPBE were each set to relax the defect in that cell, and to move it there along the highest of those modes, up to three (only the highest of a degenerate set), allowing for a small change in their shape. All keep that one lattice. Each method's own would change its values. There is no dispersion term, spin–orbit coupling, temperature or zero-point expansion of the lattice.", "lab_check": "For modes of H, r²SCAN passed a check against 43 measured lines, mostly stretches, in Si, Ge, III–V and II–VI compounds and oxides. Taking the anharmonic fundamental where one is given, it was 3.3% off on average and 12% at worst, and its changes between defects in one host were 15% off, with the right sign in all 61 that were over 3%. Ten of those stretches have only a harmonic value, which was 5% too high on average. With the same anharmonic shifts, HSE06 was about 4% off (mostly too high), PBEsol 6% (mostly too low) and RPBE 3%. Over both H and heavier atoms, 45 isotope shifts were 4.6% off. Most of the measured lines were read in abstracts, reviews and tables, and no mode in a gap of the host's bands was among them.", "known_error": "In 95 defects in oxides, nitrides and other crystals with wide gaps, a cell of about twice this size changed local modes by 0.5% on average and 2.6% at most, but for one that relaxed otherwise. A 2×2×2 k-mesh changed those of about 120 defects by 0.2% on average and 3% at most. Harder PAW files at 950 eV changed 115 defects' modes by 0.5% on average and 7% at most. Moving every atom changed three defects' by at most 0.2%. A mode near a band's edge can count as local in one cell and not in another, and one can be missed if it's weakly localised, above all in a gap, or if it lies mostly on a displaced neighbour. Under 1,000 cm⁻¹ HSE06's values, which come from its forces, are now and then rough. ", "definitions": "A local mode here lies outside the perfect crystal's phonon bands (over 1% above their top, or in a gap and 2.5% clear of them), and has at least 30% of its kinetic energy on the light atoms and their neighbours. The defect's other atoms may have modes of their own, which are given apart, and only where they were calculated and lie over 2% above the bands. The point group is that of the atoms within about 3 Å of the defect, to 0.05 Å. Modes that it makes degenerate are given as one, at their mean, since the cell's shape and its k-points can split them, and can lower the point group too. Wavenumbers are harmonic unless they're called anharmonic, and are for each element's commonest isotope. Whether a mode shows in infrared absorption or Raman scattering isn't calculated. A light atom's force constants and own wavenumbers are with every other atom held, along its three principal axes, and aren't lines of a spectrum. Its quartiles are those of the wavenumbers among which its kinetic energy along that axis is shared once all atoms move. Inside the host's bands these are rough, since they rest mostly on the perfect crystal's force constants, and are no sharp lines. A small v is a vacancy.", "structure_in_r²SCAN": {"shape": "One Zr lies on a 4-fold site of Al, with 1 H at 1.87 Å and 5 N at 2.05 to 2.92 Å. One H lies between the sites, with 2 Al at 1.81 Å and 1 Zr at 1.87 Å. Those two atoms are 1.87 Å apart.", "point_group": "Cs", "atoms_Å": {"H#1": "0.000 0.000 0.000", "Al#2": "1.497 -0.842 -0.562", "Al#3": "0.015 1.718 -0.564", "Zr#4": "-1.505 -0.869 -0.684", "N#5": "1.611 0.932 -1.256"}, "largest_force_left_eV/Å": 0.009}, "electrons_in_r²SCAN": {"net_spin_μB": 0, "least_gap_within_one_spin_at_the_k_point_eV": 3.89, "energies_of_other_net_spins_above_it_unrelaxed_eV": {"2 μB": 3.85}}, "top_of_the_host's_phonon_bands_in_r²SCAN": "898 cm⁻¹, from the force constants of a perfect cell of 160 sites. Those lack the long-range field of the longest longitudinal optical waves, which may lie higher, or in a gap. Without that field a gap among the optical bands can also close, and a mode in it then isn't listed.", "local_modes": [{"r²SCAN_wavenumber_cm⁻¹": 1859, "degeneracy": 1, "lies": "107% above the host's phonon bands", "motion": "It mainly stretches Zr#4–H#1.", "shares_of_its_kinetic_energy": {"H#1": 0.98}, "moves_for_a_longest_of_1": {"H#1": "0.84 0.48 0.25"}, "changes_of_bonds_with_those_moves": {"H#1–Al#2": -0.39, "H#1–Al#3": -0.39, "H#1–Zr#4": 1.0, "H#1–N#5": -0.68}, "direction_of_H#1's_move": "75° from the c axis", "isotopes_in_r²SCAN": [{"change": "D in place of H at H#1", "wavenumber_cm⁻¹": 1326, "shift_cm⁻¹": -532.6, "ratio_of_H's_to_D's": 1.402}], "by_method_cm⁻¹": {"r²SCAN": 1859, "HSE06": 1857, "PBEsol": 1791, "RPBE": 1804}, "methods'_range_as_%_of_their_mean": 3.7}, {"r²SCAN_wavenumber_cm⁻¹": 1463, "degeneracy": 1, "lies": "63% above the host's phonon bands", "shares_of_its_kinetic_energy": {"H#1": 0.96}, "moves_for_a_longest_of_1": {"H#1": "-0.50 0.86 0.02"}, "changes_of_bonds_with_those_moves": {"H#1–Al#2": 0.83, "H#1–Al#3": -0.82}, "direction_of_H#1's_move": "89° from the c axis", "isotopes_in_r²SCAN": [{"change": "D in place of H at H#1", "wavenumber_cm⁻¹": 1058, "shift_cm⁻¹": -404.7, "ratio_of_H's_to_D's": 1.383}], "by_method_cm⁻¹": {"r²SCAN": 1463, "HSE06": 1452, "PBEsol": 1414, "RPBE": 1432}, "methods'_range_as_%_of_their_mean": 3.4}, {"r²SCAN_wavenumber_cm⁻¹": 1282, "degeneracy": 1, "lies": "43% above the host's phonon bands", "shares_of_its_kinetic_energy": {"H#1": 0.94, "N#5": 0.02}, "moves_for_a_longest_of_1": {"H#1": "-0.21 -0.14 0.97"}, "changes_of_bonds_with_those_moves": {"H#1–Al#2": 0.41, "H#1–Al#3": 0.44, "H#1–Zr#4": 0.13, "H#1–N#5": 0.78}, "direction_of_H#1's_move": "14° from the c axis", "isotopes_in_r²SCAN": [{"change": "D in place of H at H#1", "wavenumber_cm⁻¹": 944, "shift_cm⁻¹": -337.4, "ratio_of_H's_to_D's": 1.357}], "by_method_cm⁻¹": {"r²SCAN": 1282, "HSE06": 1272, "PBEsol": 1240, "RPBE": 1253}, "methods'_range_as_%_of_their_mean": 3.3}], "light_atoms_in_r²SCAN": [{"atom": "H#1", "neighbours_Å": {"Al#2": 1.807, "Al#3": 1.808, "Zr#4": 1.868, "N#5": 2.245}, "principal_axes": [{"axis": "-0.84 -0.48 -0.26", "force_constant_eV/Å²": 12.6, "own_wavenumber_cm⁻¹": 1846, "quartiles_cm⁻¹": [1860, 1860, 1860]}, {"axis": "-0.50 0.86 0.02", "force_constant_eV/Å²": 7.69, "own_wavenumber_cm⁻¹": 1441, "quartiles_cm⁻¹": [1460, 1460, 1460]}, {"axis": "-0.21 -0.14 0.97", "force_constant_eV/Å²": 5.83, "own_wavenumber_cm⁻¹": 1254, "quartiles_cm⁻¹": [1280, 1280, 1280]}], "harmonic_zero_point_energy_saved_by_D_meV": 82}], "bonds_by_method_Å": {"mean from H#1 to Al#2 and Al#3": {"r²SCAN": 1.808, "HSE06": 1.819, "PBEsol": 1.824, "RPBE": 1.818}}, "host_crystal": {"primitive_cell_Å": ["3.1071 0.0000 0.0000", "-1.5536 2.6908 0.0000", "0.0000 0.0000 4.9789"], "supercell_matrices": {"72 sites": [[-3, -1, -1], [3, 1, -1], [0, -3, 1]]}}, "run_times": ["r²SCAN relaxation, force constants and local modes, in VASP, in the small cell (73 atoms): 931 s on 16 vCPUs (Intel Xeon).", "HSE06 relaxation and displacements, in VASP, in the small cell (73 atoms): 1,679 s on 16 vCPUs (Intel Xeon).", "PBEsol relaxation and displacements, in VASP, in the small cell (73 atoms): 202 s on 16 vCPUs (AMD EPYC).", "RPBE relaxation and displacements, in VASP, in the small cell (73 atoms): 134 s on 16 vCPUs (AMD EPYC).", "r²SCAN single point at another spin, in VASP, in the small cell (73 atoms): 91 s on 16 vCPUs (Intel Xeon)."]}